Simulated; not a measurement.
{"series": "Adsorption of HBr on bixbyite In₂O₃(111)", "what_changes": "how the surface is ended", "about": "These values are gathered from the members' own records, and the series may have further members that aren't given here. A pair of members is compared in the methods that have both. The methods disagree on it if two put it in opposite orders, each by more than any stated margin, and it's otherwise too close to tell if one is within that margin. Signs are counted likewise. A percentage is null where the mean size is within the margin. Agreement between methods doesn't show that they're right.", "quantities": [{"quantity": "adsorption energy, in eV", "methods_and_checks": ["Plane-wave PAW DFT, with one adsorbate in a periodic slab's cell. A learned potential proposed the poses, r²SCAN+rVV10 relaxed the best, and the other functionals took its lowest structure, which they relaxed again on metals and left as it was elsewhere, so another form may be lower in them. Each value is for the lowest structure found in which the adsorbate stays whole, counted from the clean slab and the free adsorbate, and is negative for binding. A member that reacted in every start, or in effect in its lowest structure, is missing. Reactions weren't searched for and no barrier was calculated, so a member with no remark on a lower product may be only metastable too. Members can also differ in their cell, as each one's coverage shows, and unlike surfaces in their slab's thickness and in how fully they're ended."], "members": [{"member": "bare bixbyite In₂O₃(111)", "note": "0.6 per nm²; Br partly bonded to the surface's In at 3.25 Å; the search also met a lower product of a reaction, at -3.06 eV in r²SCAN+rVV10; its class is unchecked against measurements", "r²SCAN+rVV10": -0.49, "rev-vdW-DF2": -0.39, "RPBE-D3": -0.38, "HSE06-D3": -0.49, "ωB97M-V": -0.49}, {"member": "fluorinated bixbyite In₂O₃(111), with 3.4 bridging F per nm²", "note": "0.6 per nm²; Br bonded to the surface's In at 2.97 Å; the search also met a lower product of a reaction, at -2.04 eV in r²SCAN+rVV10; its class is unchecked against measurements", "r²SCAN+rVV10": -0.53, "rev-vdW-DF2": -0.43, "RPBE-D3": -0.39, "HSE06-D3": -0.55, "ωB97M-V": -0.51}, {"member": "fluorinated bixbyite In₂O₃(111), with 10.1 F per nm²", "note": "0.6 per nm²; Br bonded to the surface's In at 2.89 Å; the search also met a lower product of a reaction, at -1.69 eV in r²SCAN+rVV10; its class is unchecked against measurements", "r²SCAN+rVV10": -0.59, "rev-vdW-DF2": -0.48, "RPBE-D3": -0.37, "HSE06-D3": -0.57, "ωB97M-V": -0.57}, {"member": "hydroxylated bixbyite In₂O₃(111), with 3.4 bridging OH per nm²", "note": "0.6 per nm²; no bond to the surface; the search also met a lower product of a reaction, at -2.18 eV in r²SCAN+rVV10; its class is unchecked against measurements", "r²SCAN+rVV10": -0.37, "rev-vdW-DF2": -0.32, "RPBE-D3": -0.34, "HSE06-D3": -0.39, "ωB97M-V": -0.35}], "agreement": {"margin": 0.05, "all methods": {"on_each_member's_sign": {"agree": 4, "disagree": 0}, "on_each_pair's_order": {"agree": 0, "disagree": 0, "too_close_to_tell": 6}}, "rev-vdW-DF2 against r²SCAN+rVV10": {"on_each_member's_sign": {"agree": 4, "disagree": 0}, "on_each_pair's_order": {"agree": 4, "disagree": 0, "too_close_to_tell": 2}, "mean_difference": 0.09, "mean_absolute_difference_as_percent_of_the_mean_size": 18.2, "mean_absolute_difference_in_changes_between_members_as_percent_of_their_mean_size": 25.7}, "RPBE-D3 against r²SCAN+rVV10": {"on_each_member's_sign": {"agree": 4, "disagree": 0}, "on_each_pair's_order": {"agree": 0, "disagree": 0, "too_close_to_tell": 6}, "mean_difference": 0.125, "mean_absolute_difference_as_percent_of_the_mean_size": 25.3, "mean_absolute_difference_in_changes_between_members_as_percent_of_their_mean_size": 85.7}, "HSE06-D3 against r²SCAN+rVV10": {"on_each_member's_sign": {"agree": 4, "disagree": 0}, "on_each_pair's_order": {"agree": 4, "disagree": 0, "too_close_to_tell": 2}, "mean_difference": -0.005, "mean_absolute_difference_as_percent_of_the_mean_size": 3.0, "mean_absolute_difference_in_changes_between_members_as_percent_of_their_mean_size": 20.0}, "ωB97M-V against r²SCAN+rVV10": {"on_each_member's_sign": {"agree": 4, "disagree": 0}, "on_each_pair's_order": {"agree": 5, "disagree": 0, "too_close_to_tell": 1}, "mean_difference": 0.015, "mean_absolute_difference_as_percent_of_the_mean_size": 3.0, "mean_absolute_difference_in_changes_between_members_as_percent_of_their_mean_size": 8.6}}}]}